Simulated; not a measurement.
{"film": "amorphous In–Ga–Zn oxide (In:Ga:Zn = 3:1:1)", "defect": "one added Cl", "series": "Added Cl atoms in amorphous In–Ga–Zn oxide (In:Ga:Zn = 3:1:1), from site to site", "method": "Plane-wave PAW DFT in our DFT code, at the one k-point (¼, ¼, ¼) and at the film's own fixed lattice. r²SCAN found the structures, with the middle of a smooth cutoff at 330 eV in the searches and then at 540 eV. HSE06, DD-PBE0 and HISS are single points at those structures, at 510 eV. DD-PBE0 has 1/ε∞ = 0.26 of exact exchange, by the film's calculated ε∞, and HISS is a double range-separated hybrid. An even number of electrons was relaxed without spin, and then tested for a lower magnetic state in r²SCAN, but not in the hybrids. \"HSE06, relaxed\" is no single point, but has each structure converged again in HSE06. At each charge DFT relaxed starting structures about the site. Where a first round of those gave a form of the wanted sort, with an even number of electrons, a learned potential proposed more. The lowest form of that sort was taken, which needn't be the lowest in the cell. Where hops were searched, it then settled, step by step, into any lower minimum that it reaches with its charge kept, either over less than 0.2 eV or, if that minimum is no hop away, by a way no higher than its lowest hop. The film wasn't annealed about it. Only the ion Cl⁻ was searched, between the film's atoms or in the place of an O that it pushes out. The first starts lay within about 3.5 Å of the chosen O, and were followed wherever they relaxed to. A hop moves the defect by over 1.5 Å, or changes which anions are bonded to each other. It keeps its charge all the way, and in r²SCAN has a barrier back of at least 0.15 eV. Ways on which the charge leaves for a band weren't aimed at, and don't count. A move of under 2.5 Å counts only if the ion both loses a metal and gains one. Changing places with an O was hardly searched. A hop may only cross the void that it's in, and leaving that can take several times as much, so the lowest doesn't show how mobile it is. A hop's barrier is r²SCAN's highest saddle over the start, with no zero-point energy or correction for images. Where it has several, those within 0.1 eV of that one were tested too, and some lower ones, as where its prefactor is large. Its rate adds the waiting time over any of them that lengthens the wait by a quarter or more in some method. An untested one may still be the slowest. A rate is along that one way, and counts no time in any minimum but the start. A hop's end may fall further. A single hop may be undone, so these aren't the activation energies of diffusion. Climbing-image nudged elastic bands (NEBs) ran towards the likeliest neighbouring minima. A saddle was sought at each hump, and any that converged was relaxed down both sides, until saddles, or NEBs with no hump, joined the two ends, or a few rounds had run. The lowest hops found are given, with each sort of end in turn. Rates are from harmonic transition-state theory with quantum modes and no thermal expansion, times Skodje and Truhlar's tunnelling factor for a parabolic barrier. A prefactor is one saddle's rate divided by exp(−barrier/kT), so it includes the zero-point energy, which the barrier leaves out. Every method's rate has r²SCAN's prefactor, in which any other mode within 15 cm⁻¹ of zero counts as 15. The modes are the whole cell's, at the lower cutoff. Structures and charges are r²SCAN's. A way that was still unjoined after a few rounds of NEBs was dropped, unless those put it under every joined hop, in which case more were run. In, Ga and Zn count as bonded to O, F or N within 2.65, 2.35 and 2.5 Å, and to Cl within 0.35 more. Two anions are bonded within 2.1 Å, or 2.3 with Cl. A metal's count of O leaves out an added O₂. Its bond to O is broken or made if it passes that length by 0.15 Å on both sides.", "film's_making": "The film is modelled by 8 cubic, periodic and stoichiometric cells of 168 atoms, with no surface and no hydrogen of their own. A learned potential cooled each from a melt, at 10 K/ps from 1,900 to 700 K, at no pressure. r²SCAN relaxed the cells to zero pressure, though a cube keeps a shear stress of about 1 GPa, and aged them: it put a vacancy (neutral, and +2) or a proton at each O, or a hydride beside each metal atom, relaxed, undid that and relaxed again, and kept any form that was over 0.04 eV lower with no O–O or metal–metal bond. A wider search can still find lower ones. A sputtered or ALD film isn't made so, and its structure may differ.", "known_errors": "At 14 sites of seven such defects in two compositions, r²SCAN's search was repeated with about twice the starts and paths. Two, of F and Cl in an O's place, found lower starts and hadn't ended. Of the others' 14 lowest barriers, eight stayed within 0.05 eV, and six fell, by 3 to 23%, so a lower hop is often missed. Converged again in cells four times as large, in r²SCAN at the lower cutoff, 13 barriers moved by 0.06 eV (root mean square; 4% of their mean), and one of them by about 20%. Another, which moves 26 atoms, didn't converge there. At the same structures, 94 r²SCAN barriers, none of them O₂'s, differed in VASP by 0.05 eV (root mean square; 4% of their mean), and the oxide ion's by 9%. Against the RPA at the same structures, 131 barriers of F, Cl, N₂ and the oxide ion differed by 8% in r²SCAN, 4% in HSE06, 5% in DD-PBE0 and 14% in HISS (root mean squares, over their mean of 1.3 eV). These defects' prefactors weren't tested, and nor was the harmonic approximation.", "lab_check": "We know of no measured barrier or rate that is surely this defect's, so these values are unchecked.", "cell": {"atoms": "In42 Ga14 Zn14 O98", "side_Å": 12.97, "film's_density_g/cm³": 6.27}, "site": "cell 8, site 148, an O that was chosen at random, apart from its cell's others", "charges": [{"charge": "−1", "start": {"it_is": "a chloride ion", "its_anions": [{"atom": "Cl", "its_metals_(and_how_many_O_each_has)": "In at 2.60 Å (5 O), In at 2.76 Å (6 O), In at 2.80 Å (5 O), In at 2.91 Å (5 O)", "Bader_charge_e": -0.69}]}, "search": "21 relaxations at neighbouring places, 40 NEBs and 12 saddles, some of which may be the same", "hops": [{"hop": "Cl moves to another place", "its_move_Å": 2.97, "its_metals": {"kept": "In2", "lost": "In2", "gained": "Zn"}, "saddles_on_the_way": 1, "film's_change": {"furthest_move": "Cl by 2.97 Å", "move_over_0.5_Å": "1 Cl, 8 O and 1 In", "bonds_broken": "5 In–O and 1 Zn–O", "bonds_made": "4 In–O and 1 Ga–O"}, "saddle": {"its_unstable_mode_moves_most": "Cl", "its_anions": [{"atom": "Cl", "its_metals_(and_how_many_O_each_has)": "In at 2.48 Å (5 O), In at 2.56 Å (5 O), In at 2.91 Å (5 O)", "Bader_charge_e": -0.65}], "atoms_within_3.5_Å_of_the_moving_Cl_xyz": "Cl 0.00 0.00 0.00; In 0.63 -0.72 -2.29; In 0.01 -2.50 0.55; O -0.91 -0.29 2.53; O -0.44 1.25 -2.55; O -0.83 2.72 0.48; In -0.52 1.66 2.33; O 1.71 -2.21 -0.97; In -1.86 2.07 -1.28; O -0.67 -2.51 -1.64; O 1.82 2.11 1.45; O 1.03 -2.39 2.30", "imaginary_wavenumber_cm⁻¹": 40}, "end": {"it_is": "a chloride ion", "its_anions": [{"atom": "Cl", "its_metals_(and_how_many_O_each_has)": "In at 2.56 Å (5 O), Zn at 2.60 Å (4 O), In at 2.98 Å (6 O)", "Bader_charge_e": -0.69}]}, "end_over_the_start_eV": {"r²SCAN": 0.34, "HSE06": 0.33, "DD-PBE0": 0.34, "HISS": 0.33, "HSE06, relaxed": 0.35}, "barrier_eV": {"r²SCAN": 0.53, "HSE06": 0.41, "DD-PBE0": 0.4, "HISS": 0.31, "HSE06, relaxed": 0.43}, "barrier's_range_across_methods": {"eV": 0.21, "percent_of_their_mean": 52}, "zero-point_change_eV": 0.02, "rates": {"100 °C": {"prefactor_THz": 1.1, "log10_of_the_rate_per_second": {"r²SCAN": 4.9, "HSE06": 6.6, "DD-PBE0": 6.6, "HISS": 7.8, "HSE06, relaxed": 6.3}, "range_in_decades": 2.9}, "250 °C": {"prefactor_THz": 1.3, "log10_of_the_rate_per_second": {"r²SCAN": 7.1, "HSE06": 8.2, "DD-PBE0": 8.2, "HISS": 9.1, "HSE06, relaxed": 8.0}, "range_in_decades": 2.1}, "400 °C": {"prefactor_THz": 1.4, "log10_of_the_rate_per_second": {"r²SCAN": 8.2, "HSE06": 9.1, "DD-PBE0": 9.1, "HISS": 9.8, "HSE06, relaxed": 9.0}, "range_in_decades": 1.6}}, "notes": ["In HISS there is little or no barrier back, so the end wouldn't last."]}]}], "note_on_the_runs": "A run of rough relaxations has up to four, with the time of all and the steps of the longest.", "run_times": ["rough r²SCAN relaxations of a search, in our DFT code, 6 runs (169 atoms): 236 to 713 s each on 4 vCPUs (AMD EPYC).", "rough r²SCAN bands, with their saddles and descents, in our DFT code, 40 runs (169 atoms): 181 to 4,207 s each on 4 vCPUs (AMD EPYC, Intel Xeon).", "r²SCAN saddle search and single point, in our DFT code (169 atoms): 511 s on 8 vCPUs (Intel Xeon).", "single points in HSE06, DD-PBE0, HISS, with the search for lower states, in our DFT code, 2 runs (169 atoms): 39 to 46 s each on one H100.", "HSE06 saddle search and single point, in our DFT code (169 atoms): 34 s on one H100.", "r²SCAN relaxation and single point, in our DFT code (169 atoms): 349 s on 8 vCPUs (Intel Xeon).", "HSE06 relaxation and single point, in our DFT code (169 atoms): 23 s on one H100.", "the whole cell's rough r²SCAN force constants, by finite differences, in our DFT code, 2 runs (169 atoms): 202 to 215 s each on one H100."]}